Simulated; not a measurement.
{"series": "Thermal ALD on ZrSi₂(021) from Zr(N(CH3)2)3Cp", "what_changes": "the co-reactant", "about": "These values are gathered from the members' own records, and the series may have further members that aren't given here. A pair of members is compared in the methods that have both. The methods disagree on it if two put it in opposite orders, each by more than any stated margin, and it's otherwise too close to tell if one is within that margin. Signs are counted likewise. A percentage is null where the mean size is within the margin. Agreement between methods doesn't show that they're right.", "quantities": [{"quantity": "the width of the film's window of self-limited growth up to 400 °C, in K (25 for each temperature in it)", "methods_and_checks": ["Our own mean-field simulations of thermal ALD on one face of the film, every 25 °C from 50 to 650 °C, with rate constants from plane-wave DFT: rev-vdW-DF2's structures and vibrations, and each functional's single points. Doses are 10 Pa of the precursor for 2 s and 100 Pa of each co-reactant for 10 s. optB88-vdW is close kin to rev-vdW-DF2, and RPBE has no dispersion, which can give a molecule a false barrier to landing. The model has only the film's own surface and buries free carbon only where a quantity says so, so it can miss the decomposition that ends a real window. It assumes that by-products never return, so that an uphill cycle can run, that a dose of Si or B limits itself, and that just one layer of a compound film can react in a cycle, and mixes freely. It also assumes that H and a co-reactant's own species don't crowd the precursor's, though in DFT's layers they do. Many windows rest on that, so a note gives rev-vdW-DF2's value with shared crowding where it differs. Each cycle has its own list of steps, whose choice can change a carbon-bearing precursor's growth hundreds of times, and decide whether there is any. A full layer can jam, since a step's products need their whole size in it, which can give a false lack of growth. Growth can be very sensitive to those sizes: making one residue 7% smaller cut one cycle's a hundredfold, and giving fragments that differ only in H their own sizes, in place of one, moved some onsets by over 200 K, in several functionals alike. Growth counts as the film's where it's near its composition, the precursor doesn't go on depositing with its residues, and no one foreign solid stays favoured, with over one atom a nm² of its foreign elements on the face, through all the doses (in unlimited growth, the precursor's) of the last cycle, or of most of the last ones where they swing. One usually is after some dose, so a real film may be impure. Growth doesn't count as self-limited where a longer dose of the precursor, or of a co-reactant with Al or Zn, was found to raise the deposit steeply, to several layers. All four functionals put every checked deposition from a halide, a carbonyl or RuO4 too far uphill, by about half of its enthalpy's mean size, so a lack of growth, or etching, may be false even where they agree. This model missed our pass mark against published processes (70% of each outcome right, and temperatures within 50 K, better than guessing their median and 75% in order). So did an earlier version, whose cases guided its changes. It ran at its own doses, on flat faces, and is fitted to no case, but wasn't built blind to any. Growth counted, self-limited or not, at any temperature that the paper tried, unless one foreign solid stayed favoured. The figures are rev-vdW-DF2's. Its new cases are too few for a pass. Of 6 processes that grew the metal, it grew it in 3, but all of those are just old cases with one more dose. In 6 that grew an oxide or a nitride, it grew no metal, but nothing else either. For 7 precursors, its temperatures of decomposition were a mean 219 K from the published ones (42% of the absolute temperature; +162 K with its sign), or 120 K (23%; +40 K) if their carbon can become graphite, against 85 K for guessing their median. Many of the published ones are only upper bounds, and one is disputed. On the old cases, which are no test of the changes, it grew the metal in 19 of the 24 that did (RPBE in 4, and rev-vdW-DF2 in 2 if every adsorbate crowds every other), and wrongly in 3 of the 11 that didn't. It was off by 78 K (16%; +58 K) in 18 lowest reported temperatures of growth, against 47 K for guessing, and by 267 K (50%; +255 K) in 8 of decomposition, or 126 K (24%; +37 K) with graphite, against 86 K. Temperatures outside 50 to 650 °C count as those ends, and without graphite 9 of the 15 precursors didn't decompose below 650 °C. Most of the processes that grew the metal burn the ligands of Ru, Rh or Ir, and none confirms the model's growth from a chloride, or of a silicide or an aluminide. The model also missed our pass mark on published processes for Co, Cu, Ni, Pt, W and four nitrides, with no silicide or aluminide among them. They were listed beforehand, but the model was then changed after runs on closely related cycles, and a few weren't calculated. In rev-vdW-DF2 it grew the metal in 13 of 15 that did (7 if every adsorbate crowds every other, and 4 in RPBE), though two of those were only a Cu precursor's own decomposition. The count stayed at 13 until more of nitrogen's steps were added, which made it 14, but that came after these results had been seen, so the gain is no test. It grew the metal in just 2 of 12 more that had been set aside as poorer tests. It grew a conducting nitride in 2 of 10 that did, and only from 450 °C. Of 28 that gave an oxide, another nitride or nothing, it wrongly grew the conductor in 11 (4 with that crowding), and nothing in 14. With O₂ or O₃ as the only co-reactant, all 12 processes of Co, Cu, Ni and W really gave oxides, but it gave the metal in 7. It was off by a mean 122 K (23% of the absolute temperature; +89 K with its sign) in 11 lowest reported temperatures of growth, most of all on the nitrides, against 79 K for guessing their median. In 11 temperatures of decomposition, many only bounds and none on Cu or Ni, it was off by 264 K (51%; +264 K), or 135 K (26%; +84 K) with graphite, against 66 K. Those figures count as 650 °C the 2 that didn't grow below that, and the 7 that didn't decompose (1 with graphite)."], "members": [{"member": "Si2Cl6 and then H2", "note": "The precursor's carbon has no sink in the model's main runs, so any that stays shuts the face, and limits the growth by assumption. A lack of deposition by the precursor alone, or a window's upper end, is therefore no sign that it's stable. In the other limit, if its carbon can also become graphite with no barrier, which may be too easy, the precursor alone still stops up to 650 °C in rev-vdW-DF2. Other residues, or fragments that don't reach bare C, can still shut the face, so that is no sign of stability either.", "rev-vdW-DF2": 0.0, "r²SCAN+rVV10": 0.0, "optB88-vdW": 0.0, "RPBE": 0.0}, {"member": "Si2H6", "note": "The precursor's carbon has no sink in the model's main runs, so any that stays shuts the face, and limits the growth by assumption. A lack of deposition by the precursor alone, or a window's upper end, is therefore no sign that it's stable. In the other limit, if its carbon can also become graphite with no barrier, which may be too easy, the precursor alone still stops up to 650 °C in rev-vdW-DF2. Other residues, or fragments that don't reach bare C, can still shut the face, so that is no sign of stability either.", "rev-vdW-DF2": 0.0, "r²SCAN+rVV10": 0.0, "optB88-vdW": 0.0, "RPBE": 0.0}, {"member": "Si3H8", "note": "The precursor's carbon has no sink in the model's main runs, so any that stays shuts the face, and limits the growth by assumption. A lack of deposition by the precursor alone, or a window's upper end, is therefore no sign that it's stable. In the other limit, if its carbon can also become graphite with no barrier, which may be too easy, the precursor alone still stops up to 650 °C in rev-vdW-DF2. Other residues, or fragments that don't reach bare C, can still shut the face, so that is no sign of stability either.", "rev-vdW-DF2": 0.0, "r²SCAN+rVV10": 0.0, "optB88-vdW": 0.0, "RPBE": 0.0}, {"member": "SiCl4 and then H2", "note": "The precursor's carbon has no sink in the model's main runs, so any that stays shuts the face, and limits the growth by assumption. A lack of deposition by the precursor alone, or a window's upper end, is therefore no sign that it's stable. In the other limit, if its carbon can also become graphite with no barrier, which may be too easy, the precursor alone still stops up to 650 °C in rev-vdW-DF2. Other residues, or fragments that don't reach bare C, can still shut the face, so that is no sign of stability either.", "rev-vdW-DF2": 0.0, "r²SCAN+rVV10": 0.0, "optB88-vdW": 0.0, "RPBE": 0.0}, {"member": "SiH2Cl2", "note": "The precursor's carbon has no sink in the model's main runs, so any that stays shuts the face, and limits the growth by assumption. A lack of deposition by the precursor alone, or a window's upper end, is therefore no sign that it's stable. In the other limit, if its carbon can also become graphite with no barrier, which may be too easy, the precursor alone still stops up to 650 °C in rev-vdW-DF2. Other residues, or fragments that don't reach bare C, can still shut the face, so that is no sign of stability either. ", "rev-vdW-DF2": 0.0, "r²SCAN+rVV10": 0.0, "optB88-vdW": 0.0, "RPBE": 0.0}, {"member": "SiH2I2", "note": "The precursor's carbon has no sink in the model's main runs, so any that stays shuts the face, and limits the growth by assumption. A lack of deposition by the precursor alone, or a window's upper end, is therefore no sign that it's stable. In the other limit, if its carbon can also become graphite with no barrier, which may be too easy, the precursor alone still stops up to 650 °C in rev-vdW-DF2. Other residues, or fragments that don't reach bare C, can still shut the face, so that is no sign of stability either. ", "rev-vdW-DF2": 0.0, "r²SCAN+rVV10": 0.0, "optB88-vdW": 0.0, "RPBE": 0.0}, {"member": "SiH3CH3", "note": "The precursor's carbon has no sink in the model's main runs, so any that stays shuts the face, and limits the growth by assumption. A lack of deposition by the precursor alone, or a window's upper end, is therefore no sign that it's stable. In the other limit, if its carbon can also become graphite with no barrier, which may be too easy, the precursor alone still stops up to 650 °C in rev-vdW-DF2. Other residues, or fragments that don't reach bare C, can still shut the face, so that is no sign of stability either.", "rev-vdW-DF2": 0.0, "r²SCAN+rVV10": 0.0, "optB88-vdW": 0.0, "RPBE": 0.0}, {"member": "SiH3Cl", "note": "The precursor's carbon has no sink in the model's main runs, so any that stays shuts the face, and limits the growth by assumption. A lack of deposition by the precursor alone, or a window's upper end, is therefore no sign that it's stable. In the other limit, if its carbon can also become graphite with no barrier, which may be too easy, the precursor alone still stops up to 650 °C in rev-vdW-DF2. Other residues, or fragments that don't reach bare C, can still shut the face, so that is no sign of stability either.", "rev-vdW-DF2": 0.0, "r²SCAN+rVV10": 0.0, "optB88-vdW": 0.0, "RPBE": 0.0}, {"member": "SiH3N(CH3)2", "note": "The precursor's carbon has no sink in the model's main runs, so any that stays shuts the face, and limits the growth by assumption. A lack of deposition by the precursor alone, or a window's upper end, is therefore no sign that it's stable. In the other limit, if its carbon can also become graphite with no barrier, which may be too easy, the precursor alone still stops up to 650 °C in rev-vdW-DF2. Other residues, or fragments that don't reach bare C, can still shut the face, so that is no sign of stability either.", "rev-vdW-DF2": 0.0, "r²SCAN+rVV10": 0.0, "optB88-vdW": 0.0, "RPBE": 0.0}, {"member": "SiH4", "note": "The precursor's carbon has no sink in the model's main runs, so any that stays shuts the face, and limits the growth by assumption. A lack of deposition by the precursor alone, or a window's upper end, is therefore no sign that it's stable. In the other limit, if its carbon can also become graphite with no barrier, which may be too easy, the precursor alone still stops up to 650 °C in rev-vdW-DF2. Other residues, or fragments that don't reach bare C, can still shut the face, so that is no sign of stability either.", "rev-vdW-DF2": 0.0, "r²SCAN+rVV10": 0.0, "optB88-vdW": 0.0, "RPBE": 0.0}, {"member": "SiH4 and then H2", "note": "The precursor's carbon has no sink in the model's main runs, so any that stays shuts the face, and limits the growth by assumption. A lack of deposition by the precursor alone, or a window's upper end, is therefore no sign that it's stable. In the other limit, if its carbon can also become graphite with no barrier, which may be too easy, the precursor alone still stops up to 650 °C in rev-vdW-DF2. Other residues, or fragments that don't reach bare C, can still shut the face, so that is no sign of stability either.", "rev-vdW-DF2": 0.0, "r²SCAN+rVV10": 0.0, "optB88-vdW": 0.0, "RPBE": 0.0}, {"member": "SiHCl3 and then H2", "note": "The precursor's carbon has no sink in the model's main runs, so any that stays shuts the face, and limits the growth by assumption. A lack of deposition by the precursor alone, or a window's upper end, is therefore no sign that it's stable. In the other limit, if its carbon can also become graphite with no barrier, which may be too easy, the precursor alone still stops up to 650 °C in rev-vdW-DF2. Other residues, or fragments that don't reach bare C, can still shut the face, so that is no sign of stability either. In rev-vdW-DF2 at 375 °C a dose converts or removes nearly all of the main solid in the one layer within reach, so with a deeper reach it might go on. Near or below the simulated amounts of Cl*, DFT's layers rebuild the face or react, so their saturation is unsure, and a real face may go on reacting.", "rev-vdW-DF2": 0.0, "r²SCAN+rVV10": 0.0, "optB88-vdW": 0.0, "RPBE": 0.0}], "agreement": {"margin": 25.0, "all methods but RPBE": {"on_each_member's_sign": {"agree": 0, "disagree": 0, "too_close_to_tell": 12}, "on_each_pair's_order": {"agree": 0, "disagree": 0, "too_close_to_tell": 66}}, "all methods": {"on_each_member's_sign": {"agree": 0, "disagree": 0, "too_close_to_tell": 12}, "on_each_pair's_order": {"agree": 0, "disagree": 0, "too_close_to_tell": 66}}, "r²SCAN+rVV10 against rev-vdW-DF2": {"on_each_member's_sign": {"agree": 0, "disagree": 0, "too_close_to_tell": 12}, "on_each_pair's_order": {"agree": 0, "disagree": 0, "too_close_to_tell": 66}, "mean_difference": 0.0, "mean_absolute_difference_as_percent_of_the_mean_size": null, "mean_absolute_difference_in_changes_between_members_as_percent_of_their_mean_size": null}, "optB88-vdW against rev-vdW-DF2": {"on_each_member's_sign": {"agree": 0, "disagree": 0, "too_close_to_tell": 12}, "on_each_pair's_order": {"agree": 0, "disagree": 0, "too_close_to_tell": 66}, "mean_difference": 0.0, "mean_absolute_difference_as_percent_of_the_mean_size": null, "mean_absolute_difference_in_changes_between_members_as_percent_of_their_mean_size": null}, "RPBE against rev-vdW-DF2": {"on_each_member's_sign": {"agree": 0, "disagree": 0, "too_close_to_tell": 12}, "on_each_pair's_order": {"agree": 0, "disagree": 0, "too_close_to_tell": 66}, "mean_difference": 0.0, "mean_absolute_difference_as_percent_of_the_mean_size": null, "mean_absolute_difference_in_changes_between_members_as_percent_of_their_mean_size": null}}}]}